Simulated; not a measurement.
{"series": "The size of Pb on a site of Si in crystals with a gap, at the charge 0", "what_changes": "the host", "about": "These values are gathered from the members' own records, and the series may have further members that aren't given here. A pair of members is compared in the methods that have both. The methods disagree on it if two put it in opposite orders, each by more than any stated margin, and it's otherwise too close to tell if one is within that margin. Signs are counted likewise. A percentage is null where the mean size is within the margin. Agreement between methods doesn't show that they're right.", "quantities": [{"quantity": "the relaxation volume, in Å³", "methods_and_checks": ["Plane-wave PAW DFT, from supercells' stresses, with each method on its own lattice. Against measurements, and as a share of their mean size, HSE06 missed the volumes of 12 dopants in Si, Ge, GaAs and diamond by 20% on average, the pressure shifts of 16 levels in Si, Ge, GaAs and InP by 19%, and the traceless dipoles of 6 defects in Si and diamond by 26%, with every clear sign right. Most of those levels' shifts are largely the band's own. No other host was checked, and so no oxide or nitride."], "members": [{"member": "α-quartz", "note": "This volume may depend on the supercell."}, {"member": "β-Si3N4", "HSE06": 14.5, "DD-r²SCAN": 14.4, "r²SCAN": 15.0}]}]}